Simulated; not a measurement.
{"property": "the binding of an adsorbed atom to a step, and its effect on the step's energy", "crystal": "fcc Ir", "terrace": "(111)", "step": "the B step (close-packed, with a triangular microfacet)", "guest": "F", "series": ["Adsorbed atoms at the B step (close-packed, with a triangular microfacet) on Ir(111), by the guest", "F adsorbed at steps, by the surface and its step"], "method": "Plane-wave PAW DFT in VASP 6.6.1, in r²SCAN+rVV10, PBEsol and RPBE, with the datasets F and Ir (made for PBE), a cutoff of 400 eV and 0.3 eV of first-order Methfessel–Paxton smearing, from which the energies are extrapolated to none. In rVV10, b is 11.95. PBEsol relaxed the atoms, keeping their symmetry, until no force passed 0.019 eV/Å, with rough real-space projectors and 8 k-points in the whole zone. Each method's energy is a single point on that structure, stretched to the method's own bulk lattice, on 18 k-points in PBEsol and as dense a mesh in the others. The runs have no spin. There is no spin–orbit, zero-point or thermal term. No reconstruction was tried, though some real faces and edges have one. The slab is a (332) vicinal face of 81 atoms, about 5 layers thick with its lowest 39 atoms held, whose terraces are 12.5 Å wide. It has one guest in each 8.1 Å along the steps. All sites share that cell and k-mesh, and the single points have a dipole correction.", "definitions": "The guest was relaxed from 4 hollow, bridge and top sites in the terrace's middle, and from 7 at the step: the hollows beside its edge or its foot, which is the lower terrace's first bare row, and the edge's bridges and tops. Of those starts, 2 were stopped after at most 15 steps, while still moving and over 0.5 eV above the lowest at the same place. Starts that ended alike are listed once, and one that slid to a repeat of a terrace's site nearer to a step is left out, though it can lie lower. Up to three sites at each place, within 0.15 eV of its lowest, then had each method's single point. No vibrations were calculated, so some sites may be saddles. Sites under the surface, at kinks or in place of a host's atom weren't tried, and may lie lower. The binding is the lowest energy in the terrace's middle less the lowest at the step, so a positive one means that the guest gathers at steps. The ratio of occupancies is the Boltzmann factor of that alone, for dilute guests in equilibrium. The change in the step's energy is for moving one guest from the terraces to each 8.1 Å of step. Distances are PBEsol's, with the edge and the terrace's plane taken at the unrelaxed sites, and neighbours' coordinates are along the step, across it towards the lower terrace, and up from the terrace. A change in the work function is from the clean slab's, is converged only to about 0.04 eV, and is left out where a run's density hadn't settled enough for that.", "known_errors": "This method missed our check against 30 observations of whether a guest gathers at steps, which asked it to beat always guessing steps. The sign of r²SCAN+rVV10's binding was right in 27 of the 29 that it was run on, and PBEsol's and RPBE's in 28 of 30, exactly as many as by that guess. Every wrong sign was that of a binding within about 0.06 eV of zero, and r²SCAN+rVV10's for Fe in Pt compared unlike magnetic states. The test is weak: only two of the observed guests stay on terraces, several were seen as rows and not as single atoms, and it doesn't test the binding's size. Those counts are for our usual k-mesh. On a denser one, r²SCAN+rVV10's binding of S on Cu(100) goes from just under zero to 0.02 eV, which makes that sign wrong too. The cell's size is the largest numerical error that we found. In PBEsol tests of guests on Cu, Mo and Ru, terraces about 1.5 times as wide moved the binding by 0.01 to 0.12 eV, which is 5 to 40% of those over 0.1 eV. From five to seven layers, that of Cu in Mo ranged from 0.30 to 0.35 eV. From five to eight, that of In in Cu fell from 0.13 to 0.09 eV, though on a denser k-mesh only from 0.11 to 0.10. Denser meshes moved four guests' bindings by at most 0.02 eV (17%), but that of S on a thinner slab of Cu(100) from 0.03 to 0.06 eV. For 40 guests on Cu and Ag that we chose for their sensitivity to the mesh, one 1.4 times as dense each way as our usual one moved the bindings by a median of 0.03 eV and by at most 0.05 eV, and those over 0.1 eV by 4 to 30%. On Al, a mesh 1.7 times as dense each way as our usual one moved them by up to 0.05 eV, which took that of Ag from 0.25 to 0.20 eV (20%). Relaxing in each method moved those of In and O on Cu, which have no spin, by under 0.01 eV (5%). In r²SCAN+rVV10 it lowered that of Mo in Cu, whose moment differs between methods, by 0.03 eV (19%). Randomly moved starts found no lower site in four cases.", "binding_to_the_step_eV": {"r²SCAN+rVV10": 0.5, "PBEsol": 0.56, "RPBE": 0.54}, "agreement": "The methods agree on its sign, and their range is 10% of their mean.", "lowest_at_the_step": {"r²SCAN+rVV10": "site 4", "PBEsol": "site 4", "RPBE": "site 4"}, "check_of_the_k_mesh": "On the relaxations' mesh, which is about 1.5 times as coarse each way, PBEsol's binding changes by -10 meV (2%), and its energies relative to the terrace by up to 10 meV. The values' own mesh usually errs by much less.", "log10_of_the_ratio_of_the_best_step_site's_occupancy_to_the_best_terrace_site's": {"25 °C": {"r²SCAN+rVV10": 8.5, "PBEsol": 9.4, "RPBE": 9.2}, "200 °C": {"r²SCAN+rVV10": 5.4, "PBEsol": 5.9, "RPBE": 5.8}, "400 °C": {"r²SCAN+rVV10": 3.8, "PBEsol": 4.2, "RPBE": 4.1}}, "change_in_the_step's_energy_at_this_coverage_meV_per_ang": {"r²SCAN+rVV10": -62, "PBEsol": -68, "RPBE": -66}, "clean_step_energy_from_thicker_slabs_meV_per_ang": {"r²SCAN+rVV10": 237, "PBEsol": 239, "RPBE": 188}, "sites": [{"site": 1, "place": "on the terrace", "nearest_atoms": "1 Ir of the terrace at 1.95 Å", "above_the_terrace's_plane_ang": 1.95, "energy_relative_to_the_lowest_on_the_terrace_eV": {"r²SCAN+rVV10": 0.0, "PBEsol": 0.0, "RPBE": 0.0}, "neighbours_from_the_guest_ang": ["Ir 0.00 0.03 -1.95"]}, {"site": 2, "place": "on the terrace", "nearest_atoms": "2 Ir of the terrace at 2.19 Å", "above_the_terrace's_plane_ang": 1.66, "energy_above_this_place's_lowest_in_the_relaxations_eV": {"PBEsol": 0.22}}, {"site": 3, "place": "on the terrace", "nearest_atoms": "2 Ir of the terrace at 2.20 Å", "above_the_terrace's_plane_ang": 1.68, "energy_above_this_place's_lowest_in_the_relaxations_eV": {"PBEsol": 0.25}}, {"site": 4, "place": "at the step", "nearest_atoms": "1 Ir of the edge at 1.92 Å", "beyond_the_edge_ang": 0.88, "above_the_edge_ang": 1.61, "energy_relative_to_the_lowest_on_the_terrace_eV": {"r²SCAN+rVV10": -0.5, "PBEsol": -0.56, "RPBE": -0.54}, "change_in_the_work_function_eV": {"PBEsol": 0.44}, "neighbours_from_the_guest_ang": ["Ir 0.00 -0.99 -1.65"]}, {"site": 5, "place": "at the step", "nearest_atoms": "2 Ir of the edge at 2.13 Å", "beyond_the_edge_ang": 0.79, "above_the_edge_ang": 1.28, "energy_above_this_place's_lowest_in_the_relaxations_eV": {"PBEsol": 0.16}}], "clean_slab_in_PBEsol": {"work_function_eV": 5.41, "atom_of_the_terrace": {"neighbours_within_3.3_ang": 9, "filled_d_states'_centre_relative_to_the_Fermi_level_eV": -3.15}, "atom_of_the_foot": {"neighbours_within_3.3_ang": 11, "filled_d_states'_centre_relative_to_the_Fermi_level_eV": -3.54}, "atom_of_the_edge": {"neighbours_within_3.3_ang": 7, "filled_d_states'_centre_relative_to_the_Fermi_level_eV": -2.91}}, "bulk_lattices_ang": {"r²SCAN+rVV10": {"a": 3.848}, "PBEsol": {"a": 3.835}, "RPBE": {"a": 3.888}}, "run_times": ["r²SCAN+rVV10 fit of a bulk lattice, in VASP (1 atoms): 113 s on 16 vCPUs (AMD EPYC).", "PBEsol fit of a bulk lattice, in VASP (1 atoms): 34 s on 16 vCPUs (AMD EPYC).", "RPBE fit of a bulk lattice, in VASP (1 atoms): 33 s on 16 vCPUs (AMD EPYC).", "PBEsol relaxation of a slab, in VASP (27 atoms): 611 s on 16 vCPUs (AMD EPYC).", "PBEsol relaxation of a slab, in VASP, which ended unfinished, 8 runs (82 atoms): 1,453 to 2,182 s each on 32 vCPUs (AMD EPYC, Intel Xeon).", "PBEsol relaxation of a slab, in VASP, 9 runs (82 atoms): 534 to 4,107 s each on 32 vCPUs (AMD EPYC, Intel Xeon).", "PBEsol single point of a slab, in VASP, 4 runs (81 to 82 atoms): 750 to 1,291 s each on 32 vCPUs (AMD EPYC).", "r²SCAN+rVV10 single point of a slab, in VASP, 2 runs (82 atoms): 1,904 to 2,123 s each on 32 vCPUs (AMD EPYC).", "RPBE single point of a slab, in VASP, 2 runs (82 atoms): 1,173 to 1,560 s each on 32 vCPUs (AMD EPYC)."]}